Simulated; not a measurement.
{"reaction": "NiH(tmeda)Cl + AlH3 → NiH2(tmeda) + AlH2Cl", "what": "Exchange of ligands in the gas: Cl on Ni changes places with H on the Al of AlH3.", "abbreviations": {"tmeda": "tetramethylethylenediamine, C6H16N2"}, "about": "One reaction of two uncharged molecules in the gas. The first is a precursor for atomic layer or chemical vapour deposition, a fragment of one or the product of its earlier exchanges, and the other a co-reactant, etchant, by-product or radical that it may meet. Such reactions run where doses overlap, and are only analogues of those on a surface. The reaction was listed by rule, so the same pair may react faster in another way, and its molecules may never have been made. Each is taken as a monomer, though some, such as BH3 and many of Al's, dimerise. Formulas show which atoms are joined, and no multiple bonds.", "method": {"program": "PySCF 2.15.1, in Gaussian basis sets with density fitting. Elements beyond Kr have scalar-relativistic core potentials, and lighter ones no relativity.", "search": "The learned potential OrbMol-v2 searched each molecule's shapes, conformers and spins. It sought the path from random guesses with the bonds half made, and by drawing the free molecules together, and followed each saddle down on both sides. Isomers of one complex are taken to interconvert freely.", "structures": "The lowest few forms of each molecule and the lowest path's saddles were relaxed in ωB97X-D3(BJ), in def2-TZVP with def2-SVP on C and H. So were that path's intermediates, and the reactants' complex and the deepest one where the potential binds them by over 34 kJ/mol, in one whole spin. That functional also gave the harmonic vibrations (by finite differences), the dipoles, the Mayer bond orders and the Hirshfeld charges, whose free atoms are spherical, spin-restricted Hartree–Fock ones. A structure that is marked as repeated is ωB97X-V's instead, as are its vibrations.", "energies": "Single points on those structures in def2-TZVPD, with no counterpoise correction. ωB97M-V is the main method, and each molecule has the spin that is lowest in it. Open shells are unrestricted, and so is a singlet saddle, pair's complex or molecule with a partly filled d shell, where ωB97X-D3(BJ) finds that lower. Those states were tested for stability only in that functional, from which the others start. The d⁰ molecules of Cr, Ru and Os were tested too, unless a doubt says otherwise, but are taken as open shells only where all four functionals prefer that by 8 kJ/mol or more, since exact exchange favours it. Other singlet molecules are restricted and untested. r²SCAN has no exact exchange, and usually puts barriers too low. Spin–orbit coupling is left out, but for the levels of free O, OH and halogen atoms, which are from separate first-order PBE0 runs in our DFT code.", "thermal_terms": "Ideal gases at 1 bar, of rigid rotors with unscaled harmonic vibrations, each in one conformer. The entropy of modes under about 100 cm⁻¹ is damped by Grimme's formula. All the methods share these terms.", "rates": "Transition-state theory from the free reactants over each saddle, with Eckart's tunnelling. That is in series with their meeting, as hard spheres 5 Å across, and with the products' parting, by detailed balance with such a meeting (or for a single product, with its falling apart at kT/h). They're forward rates, in the limit of high pressure, with any complex in a steady state. An error of 10 kJ/mol changes one eightfold at 300 °C. The shared entropies' error can be tenfold too, and isn't in the spread."}, "known_errors": ["Against measurements on small molecules, ωB97M-V missed three of our five marks. Its reaction enthalpies are off by 7 kJ/mol on average (8%) in 27 cases with no transition metal, which passed, and by 20 (24%) in 14 with one, which missed. Its 16 rates of abstraction are off threefold on average, which passed. Its 12 other rates are off twentyfold, and their changes between like cases by 106%, which missed. The worst are its only two of transition metals: Ti(NMe2)4 with NH3 is ten million times too slow, for no known reason, and Fe(CO)4 with H2, which changes spin, 20,000 times too fast. Its 20 activation energies are off by 7 kJ/mol (42%), which missed. In that order CCSD(T), which lacks that Ti case, is off by 6%, 16%, elevenfold, eightfold and 21%. Four more cases have no calculated rate. Nearly all the rates are of silanes and germanes, and none is of Mo, W, Ru, Rh or Ir, nor of an exchange between centres, a silylation, an addition to an oxo or a transfer of O.", "In 47 random cases with a rate, most of them small, a separate search from other random starts gave one over ten times higher in 1 (2%), by 300,000 times, and over ten times lower in 2.", "DFT refines only the potential's lowest saddle for a stage, unless that fails. "], "molecules": {"NiH(tmeda)Cl": {"spin": "triplet", "other_spins_over_it_kJ_mol": {"singlet": {"ωB97M-V": 5.5, "PW6B95-D3(BJ)": 1.2, "PBE0-D3(BJ)": 8.5, "r²SCAN-D4": -13.3}}, "reacting_bonds": ["Ni–Cl 2.23 Å, order 0.76"], "charges_e": ["Ni +0.18"], "dipole_D": 7.26, "symmetry_number": 1}, "AlH3": {"spin": "singlet", "reacting_bonds": ["Al–H 1.59 Å, order 0.95"], "charges_e": ["Al +0.49"], "dipole_D": 0.0, "symmetry_number": 6}, "NiH2(tmeda)": {"spin": "singlet", "reacting_bonds": ["Ni–H 1.46 Å, order 0.97"], "charges_e": ["Ni -0.15"], "dipole_D": 6.79, "symmetry_number": 2}, "AlH2Cl": {"spin": "singlet", "reacting_bonds": ["Al–Cl 2.10 Å, order 1.18"], "charges_e": ["Al +0.52"], "dipole_D": 1.3, "symmetry_number": 2}}, "reaction_enthalpy_at_298_K_kJ_mol": {"ωB97M-V": -15.1, "PW6B95-D3(BJ)": -14.1, "PBE0-D3(BJ)": -10.2, "r²SCAN-D4": -42.6, "range": "32.4 kJ/mol, 158% of their mean size", "signs": "agree"}, "of_which_zero_point_kJ_mol": 7.2, "reaction_entropy_at_298_K_J_mol_K": -6.2, "ωB97M-V_reaction_free_energy_at_1_bar_kJ_mol": {"100 °C": -13.0, "200 °C": -12.7, "300 °C": -12.5, "400 °C": -12.2}, "paths": [{"whole_spin": "singlet", "tries": 96, "path": "The lowest found. A lower one may exist.", "stages": [{"no_barrier": "On the potential the free reactants can fall together into an intermediate with both the old and the new bonds with no barrier. ωB97X-D3(BJ) single points at 24 places on that approach, from +59 to -168 kJ/mol over those molecules in their lowest spins, show none over 4 kJ/mol, though one between two of them wouldn't show, and that functional and basis tend to bind more than ωB97M-V does."}, {"saddle_between": "an intermediate with both the old and the new bonds and the products' complex, by descents on the potential, whose saddle is like this one", "imaginary_mode_cm-1": "242i", "enthalpy_over_the_free_reactants_at_298_K_kJ_mol": {"ωB97M-V": -135.9, "PW6B95-D3(BJ)": -143.0, "PBE0-D3(BJ)": -136.0, "r²SCAN-D4": -164.5, "range": "28.6 kJ/mol, 20% of their mean size", "signs": "agree"}, "of_which_zero_point_kJ_mol": 14.0, "entropy_at_298_K_J_mol_K": -176.7, "parting": ["Ni–Cl 2.44 Å, order 0.30", "Al–H 1.73 Å, order 0.42"], "forming": ["Ni–H 1.52 Å, order 0.51", "Al–Cl 2.22 Å, order 0.76"], "other_bonds_between_the_two": ["Ni–Al 2.52 Å, order 0.32"], "charge_on_the_first_reactants_atoms_e": 0.13, "structure_Å": "Ni 0.00 0.00 0.00; C -2.37 1.59 0.53; H -3.24 1.82 1.18; H -2.73 1.24 -0.44; H -1.78 2.50 0.37; N -1.51 0.57 1.17; C -1.00 1.13 2.43; H -0.37 0.39 2.94; H -0.39 2.02 2.21; H -1.84 1.42 3.10; C -2.29 -0.66 1.45; H -3.23 -0.40 1.97; H -1.69 -1.28 2.13; C -2.58 -1.44 0.18; H -3.09 -0.80 -0.55; H -3.27 -2.28 0.41; N -1.33 -1.93 -0.43; C -0.92 -3.21 0.14; H -1.64 -4.01 -0.12; H -0.85 -3.13 1.24; H 0.08 -3.47 -0.23; C -1.43 -2.03 -1.88; H -1.66 -1.04 -2.31; H -2.20 -2.75 -2.20; H -0.45 -2.35 -2.28; Cl 1.30 -1.27 1.63; H -0.14 1.16 -0.84; Al 2.24 -1.09 -0.38; H 2.18 -2.49 -1.14; H 1.01 -0.11 -1.12; H 3.58 -0.25 -0.34"}]}, {"whole_spin": "triplet", "tries": 80, "path": "The lowest found. A lower one may exist.", "stages": [{"no_barrier": "On the potential the free reactants can fall together into the products' complex with no barrier. ωB97X-D3(BJ) single points at 24 places on that approach, from +3 to -171 kJ/mol over those molecules in their lowest spins, show none over 4 kJ/mol, though one between two of them wouldn't show, and that functional and basis tend to bind more than ωB97M-V does."}], "lowest_complexes_found": [{"what": "the reactants' complex", "enthalpy_over_the_free_reactants_at_298_K_kJ_mol": {"ωB97M-V": -149.3, "PW6B95-D3(BJ)": -159.3, "PBE0-D3(BJ)": -159.8, "r²SCAN-D4": -166.5, "range": "17.2 kJ/mol, 11% of their mean size", "signs": "agree"}, "entropy_at_298_K_J_mol_K": -160.5, "parting": ["Ni–Cl 2.24 Å, order 0.81", "Al–H 1.68 Å, order 0.61"], "forming": ["Ni–H 1.77 Å, order 0.34", "Al–Cl 4.25 Å, order 0.02"], "other_bonds_between_the_two": ["Ni–Al 2.51 Å, order 0.42", "H–Al 1.71 Å, order 0.55"], "charge_on_the_first_reactants_atoms_e": 0.19, "spin_on_them": 1.86}]}], "rates": {"whole_spin": "triplet", "no_saddle": "The methods enter only by the reaction's free energy, so their agreement says nothing of the rate's error.", "°C": [100, 200, 300, 400], "log10_rate_constant_cm3_per_molecule_and_s": {"ωB97M-V": [-9.4, -9.3, -9.3, -9.3], "PW6B95-D3(BJ)": [-9.4, -9.3, -9.3, -9.3], "PBE0-D3(BJ)": [-9.4, -9.4, -9.4, -9.4], "r²SCAN-D4": [-9.4, -9.3, -9.3, -9.2], "range": [0.0, 0.1, 0.1, 0.2]}, "ωB97M-V_log10_chance_per_collision": [0.0, 0.0, 0.0, -0.1], "ωB97M-V_limited_at_300_°C_by": "the reactants' meeting, so this is only a ceiling, and the need to line up can make the real rate far lower"}, "doubts": ["Some of these results are doubtful; see the notes after them."], "notes_on_the_results": {"doubts": ["NiH(tmeda)Cl is lower as a singlet in r²SCAN-D4 (13 kJ/mol), but every method's values are for the triplet.", "The rate is the triplet path's, which the products in their lowest spins can reach only by a change of spin. That crossing wasn't calculated, and can make it far slower, unless they can first form in that spin at little cost.", "At 100 °C and 1 bar a complex's free energy in ωB97M-V is 82 kJ/mol under both the free reactants' and the products'. So once collisions have cooled it the pair can be held there, and the products may come far more slowly than this rate, which counts only free reactants."]}, "run_times": ["search over shapes, conformers and spins, with the learned potential OrbMol-v2, 2 runs (27 atoms): 116 to 168 s each on 16 vCPUs (AMD EPYC).", "ωB97X-D3(BJ) relaxations and vibrations, and single points in four functionals, in PySCF (27 atoms): 5,144 s on 16 vCPUs (AMD EPYC).", "search over shapes, conformers and spins, with the learned potential OrbMol-v2, 2 runs (4 atoms): 13 to 14 s each on 4 vCPUs (Intel Xeon).", "ωB97X-D3(BJ) relaxations and vibrations, and single points in four functionals, in PySCF, 2 runs (4 atoms): 15 to 25 s each on 4 vCPUs (AMD EPYC).", "ωB97X-D3(BJ) relaxations and vibrations, and single points in four functionals, in PySCF (27 atoms): 5,096 s on 8 vCPUs (AMD EPYC).", "search for a reaction's path, with the learned potential OrbMol-v2, 2 runs (31 atoms): 719 to 1,968 s each on 16 vCPUs (AMD EPYC, Intel Xeon).", "ωB97X-D3(BJ) single points along a path, in PySCF, 2 runs (31 atoms): 2,318 to 6,055 s each on 16 vCPUs (Intel Xeon).", "ωB97X-D3(BJ) saddle search and vibrations, and single points in four functionals, in PySCF (31 atoms): 3,577 s on 16 vCPUs (AMD EPYC).", "ωB97X-D3(BJ) relaxation of a complex, its vibrations, and single points in four functionals, in PySCF, 2 runs (31 atoms): 5,050 to 9,357 s each on 16 vCPUs (AMD EPYC, Intel Xeon).", "ωB97X-V relaxation of a complex, its vibrations, and single points in four functionals, in PySCF (31 atoms): 8,483 s on 32 vCPUs (AMD EPYC)."]}